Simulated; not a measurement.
{"material": "P-3m1 La₂O₃(0001) on P-1 Bi₄O₇(010)", "family": "junctions of semiconductors and insulators", "design": {"substrate": "Bi4O7", "film": "La2O3", "fit": 1}, "method": "One abrupt interface between two stoichiometric slabs in vacuum, at 0 K, with the film strained to the substrate. Indices are on the axes of each space group's standard setting. Each crystal was relaxed beforehand in r²SCAN+rVV10 in VASP. The learned potential PET-MAD ranked its faces and endings, and with D3 chose the arrangement, and but for magnetic metals and some other magnets set the film's thinning and inner displacements and each slab's far face, which DFT holds as they are. r²SCAN+rVV10 in our DFT code (PAW, 480 eV, dipole correction) relaxed up to 6 Å on each side of the interface, and the same atoms of each slab alone, for up to three pairs of endings. The values are those of the pair with the highest work of separation less the cost of its two cuts, which is the potential's less what the bare slabs gain in DFT. Band edges are those of the unstrained bulk crystals in HSE06, plus any spin–orbit shift from r²SCAN in VASP, lined up by the atoms' potentials in each slab's middle, and followed to the interface along any field there.", "check_against_measurements": {"summary": "The valence offsets were compared with published measurements on 103 pairs, whatever face was measured, and the conduction offsets on 40, many of them derived from measured gaps. They were 0.91 and 0.93 eV off (root mean square). Half of the valence offsets were within 0.38 eV, but 19 missed by over 1 eV, and the worst by 3.9 eV. Sorted afterwards, those with a face that is said to be made neutral by a partly filled plane, or with a warning of a field, did no better than predicting no change, and those with a gap of over 6 eV were about 1.2 eV off. The work and the dipole are unchecked. About a fifth of the library was added after this comparison: most of its magnets, ordered alloys and semimetals, every crystal of over 24 atoms, and those with Pr, Nd or a noble gas.", "properties": {"valence offset": {"bar": "missed, with a mean error in a change of 0.92 eV, against a bar of 0.35 and 1.76 for predicting no change", "least_change_taken_as_resolved": "0.95 eV"}, "conduction offset": {"bar": "missed, with a mean error in a change of 0.70 eV, against a bar of 0.35 and 1.42 for predicting no change", "least_change_taken_as_resolved": "0.95 eV"}}}, "warnings": ["Nothing tests how far the two crystals would react in time, or whether this interface could be grown. Other faces, endings or oxygen contents can give very different values."], "caution": "Some of these results are doubtful; see the notes after them.", "substrate": {"formula": "Bi4O7", "space_group": "P-1", "lattice_lengths_A": [6.724, 6.945, 7.801], "face": "(010)", "cells_in_the_ending": 1, "outer_planes_before_relaxing": "Bi₂, O₂ at 1.0 Å, O₂ at 1.3 Å, O₃ at 2.9 Å (the cut goes through a plane of Bi₄, and leaves it partly filled, with Bi₂)", "on_the_relaxed_bare_face": "each element's outermost atom lies at a depth of 0.0 Å for Bi and 0.8 Å for O", "hse06_gap_eV": 2.09, "r2scan_rvv10_gap_without_spin_orbit_coupling_eV": 1.45, "spin_orbit_coupling_included": true, "bare_ionisation_energy_eV": 4.87, "bare_electron_affinity_eV": 2.78}, "film": {"formula": "La2O3", "space_group": "P-3m1", "lattice_lengths_A": [3.924, 3.924, 6.077], "face": "(0001)", "cells_in_the_ending": 1, "outer_planes_before_relaxing": "O, La at 0.7 Å, O at 2.1 Å", "on_the_relaxed_bare_face": "each element's outermost atom lies at a depth of 0.0 Å for O and 0.6 Å for La", "note": "The lattice lengths are the unstrained crystal's, and the bare levels the strained film's.", "hse06_gap_eV": 5.27, "r2scan_rvv10_gap_without_spin_orbit_coupling_eV": 4.18, "spin_orbit_coupling_included": true, "bare_ionisation_energy_eV": 6.46, "bare_electron_affinity_eV": 1.19}, "fit": "4 cells of La₂O₃(0001) on 1 of Bi₄O₇(010), with [1-100] along [100], in 52.4 Å² and 148 atoms; the film is strained by +0.1% and −1.8% in the plane and +1.3% along its normal", "values": {"valence_offset_eV": -0.03, "conduction_offset_eV": 3.16, "work_of_separation_J_per_m2": 0.65, "shortest_distance_across_A": 2.24, "interface_dipole_eV": 1.56, "alignment": "between types I and II, as the two valence edges are nearly level"}, "standard_errors": {}, "definitions": {"valence_offset_eV": "The film's valence edge less the substrate's.", "conduction_offset_eV": "The film's conduction edge less the substrate's.", "work_of_separation_J_per_m2": "The energy to part the interface into two relaxed slabs, with the film still strained.", "shortest_distance_across_A": "The shortest distance between an atom of the substrate and one of the film.", "interface_dipole_eV": "How far joining raises the film's levels against the substrate's, from where a common vacuum level puts them."}, "search": ["the learned potential PET-MAD, with D3's dispersion, relaxed 32 placings of 2 pairs of endings, and has a work of separation of 0.88 J/m² for this one", "Bi₄O₇ ends, before relaxing and in one cell of its face, in Bi₂, O₂ at 1.0 Å, O₂ at 1.3 Å, O₃ at 2.9 Å (the cut goes through a plane of Bi₄, and leaves it partly filled, with Bi₂)", "La₂O₃ ends, before relaxing and in one cell of its face, in O, La at 0.7 Å, O at 2.1 Å"], "other_endings": ["in the same DFT with Bi₄O₇ ending in another arrangement of the same planes, which ranks 0.14 J/m² behind: valence offset −0.91 eV, conduction offset +2.27 eV, dipole +0.69 eV and work of separation 0.45 J/m², with a bare ionisation energy of 4.86 eV for Bi₄O₇ and La–O nearest across (its joined cell's furthest atom, of La, moved 1.18 Å)"], "bonding": "shortest distance across 2.24 Å (O–Bi, the film's atom first); contacts within 1.17 times their covalent radii and 0.7 Å of both atoms' shortest: O–Bi 5.7 per nm² at 2.24–2.35 Å, La–O 7.6 per nm² at 2.30–2.64 Å", "structure": {"cell_A": [[6.724, 0.0, 0.0], [-0.148, 7.8, 0.0], [0.0, 0.0, 57.6]], "symbols": "Bi Bi O O O O O O O Bi Bi Bi Bi O O O O O O O Bi Bi Bi Bi O O O O O O O Bi Bi Bi Bi O O O O O O O Bi Bi Bi Bi O O O O O O O Bi Bi Bi Bi O O O O O O O Bi Bi Bi Bi O O O O O O O Bi Bi Bi Bi O O O O O O O Bi Bi O La O La O O La O La O O La O La O O La O La O O La O La O O La O La O O La O La O O La O La O O La O La O O La O La O O La O La O O La O La O", "substrate_atoms": 88, "positions_from_the_learned_potential_A": [[3.3, 3.6, 6.51], [3.48, 7.55, 6.96], [1.49, 3.56, 7.29], [1.53, 7.55, 7.37], [4.01, 5.3, 7.57], [4.08, 1.95, 7.62], [3.84, 7.51, 9.08], [6.39, 1.36, 9.29], [6.33, 5.86, 9.35], [0.89, 3.57, 9.46], [4.42, 1.68, 9.78], [4.35, 5.53, 9.73], [0.99, 7.56, 9.53], [2.36, 5.21, 10.02], [2.41, 1.96, 10.08], [5.02, 3.61, 10.23], [4.62, 1.3, 11.81], [4.54, 5.96, 11.76], [0.73, 3.4, 11.86], [0.77, 0.0, 12.1], [1.92, 5.63, 12.8], [5.54, 3.61, 12.84], [1.9, 1.75, 12.99], [5.37, 7.53, 13.03], [-0.06, 5.36, 13.72], [6.68, 1.96, 13.94], [2.71, 7.23, 14.07], [2.71, 4.07, 14.08], [2.37, 1.75, 15.56], [4.98, 3.38, 15.67], [5.03, 0.18, 15.85], [6.13, 5.58, 16.09], [2.94, 3.7, 16.14], [2.87, 7.6, 16.14], [6.48, 1.82, 16.19], [0.86, 7.23, 16.43], [0.91, 4.03, 16.61], [3.52, 5.65, 16.72], [3.17, 3.34, 18.2], [3.17, 0.18, 18.21], [5.94, 5.45, 18.34], [5.95, 2.05, 18.55], [0.37, 7.68, 19.25], [3.99, 5.66, 19.29], [0.35, 3.8, 19.44], [3.97, 1.78, 19.48], [5.12, 7.41, 20.18], [5.13, 4.0, 20.39], [1.32, 1.47, 20.52], [1.17, 6.12, 20.53], [0.82, 3.8, 22.01], [3.43, 5.43, 22.12], [3.48, 2.23, 22.3], [4.58, 7.63, 22.55], [1.4, 5.75, 22.59], [1.47, 1.85, 22.59], [4.94, 3.87, 22.64], [6.19, 1.48, 22.89], [6.09, 6.07, 23.06], [1.98, 7.7, 23.18], [1.63, 5.38, 24.65], [1.63, 2.23, 24.67], [4.39, 7.5, 24.79], [4.4, 4.1, 25.01], [5.7, 1.92, 25.71], [2.45, 7.71, 25.74], [5.53, 5.85, 25.9], [2.43, 3.83, 25.93], [3.72, 1.71, 26.86], [3.66, 6.06, 26.97], [6.55, 3.54, 26.88], [6.61, 0.32, 26.87], [6.03, 5.81, 28.48], [1.98, 7.46, 28.49], [2.08, 4.26, 28.46], [3.38, 1.88, 29.02], [-0.04, 7.78, 28.93], [0.08, 3.87, 28.93], [3.44, 5.91, 29.08], [4.81, 3.5, 29.38], [4.77, 0.27, 29.31], [0.69, 1.93, 29.44], [0.18, 7.44, 30.98], [0.64, 4.34, 30.91], [1.99, 1.71, 32.62], [0.69, 6.22, 33.47], [0.05, 1.74, 32.01], [6.09, 5.51, 32.05], [2.0, 4.6, 51.09], [3.16, 2.67, 50.44], [4.25, 4.57, 48.89], [2.02, 4.55, 47.38], [3.17, 2.62, 46.69], [2.02, 4.55, 44.92], [3.17, 2.62, 44.25], [4.26, 4.56, 42.73], [2.02, 4.54, 41.22], [3.17, 2.61, 40.55], [2.1, 4.52, 38.76], [3.11, 2.63, 37.93], [4.54, 4.68, 36.64], [1.82, 4.47, 34.72], [3.0, 2.45, 35.33], [2.08, 0.7, 51.09], [3.08, 6.57, 50.44], [4.32, 0.67, 48.89], [2.09, 0.65, 47.38], [3.1, 6.52, 46.69], [2.09, 0.65, 44.92], [3.1, 6.52, 44.25], [4.33, 0.66, 42.73], [2.1, 0.64, 41.22], [3.1, 6.51, 40.55], [2.14, 0.63, 38.66], [3.18, 6.47, 38.03], [4.73, 0.35, 36.57], [2.06, 0.34, 34.44], [3.31, 6.25, 34.33], [5.4, 2.65, 51.09], [6.56, 0.72, 50.44], [0.92, 2.62, 48.89], [5.42, 2.6, 47.38], [6.57, 0.67, 46.69], [5.42, 2.6, 44.92], [6.57, 0.67, 44.25], [0.93, 2.61, 42.73], [5.42, 2.59, 41.22], [6.57, 0.66, 40.55], [5.31, 2.56, 38.8], [6.56, 0.71, 38.13], [0.51, 2.74, 36.66], [5.32, 2.53, 35.26], [6.28, 0.78, 34.0], [5.33, 6.55, 51.09], [6.48, 4.62, 50.44], [0.85, 6.52, 48.89], [5.35, 6.5, 47.38], [6.49, 4.57, 46.69], [5.34, 6.5, 44.92], [6.5, 4.57, 44.25], [0.86, 6.51, 42.73], [5.35, 6.49, 41.22], [6.5, 4.56, 40.55], [5.36, 6.52, 38.86], [6.5, 4.56, 38.1], [0.89, 6.15, 36.37], [5.41, 6.48, 35.14], [6.3, 3.82, 33.63]], "relaxed_positions_A": [[3.3, 3.6, 6.51], [3.48, 7.55, 6.96], [1.49, 3.56, 7.29], [1.53, 7.55, 7.37], [4.01, 5.3, 7.57], [4.08, 1.95, 7.62], [3.84, 7.51, 9.08], [6.39, 1.36, 9.29], [6.33, 5.86, 9.35], [0.89, 3.57, 9.46], [4.42, 1.68, 9.78], [4.35, 5.53, 9.73], [0.99, 7.56, 9.53], [2.36, 5.21, 10.02], [2.41, 1.96, 10.08], [5.02, 3.61, 10.23], [4.62, 1.3, 11.81], [4.54, 5.96, 11.76], [0.73, 3.4, 11.86], [0.77, 0.0, 12.1], [1.92, 5.63, 12.8], [5.54, 3.61, 12.84], [1.9, 1.75, 12.99], [5.37, 7.53, 13.03], [-0.06, 5.36, 13.72], [6.68, 1.96, 13.94], [2.71, 7.23, 14.07], [2.71, 4.07, 14.08], [2.37, 1.75, 15.56], [4.98, 3.38, 15.67], [5.03, 0.18, 15.85], [6.13, 5.58, 16.09], [2.94, 3.7, 16.14], [2.87, 7.6, 16.14], [6.48, 1.82, 16.19], [0.86, 7.23, 16.43], [0.91, 4.03, 16.61], [3.52, 5.65, 16.72], [3.17, 3.34, 18.2], [3.17, 0.18, 18.21], [5.94, 5.45, 18.34], [5.95, 2.05, 18.55], [0.37, 7.68, 19.25], [3.99, 5.66, 19.29], [0.35, 3.8, 19.44], [3.97, 1.78, 19.48], [5.12, 7.41, 20.18], [5.13, 4.0, 20.39], [1.32, 1.47, 20.52], [1.17, 6.12, 20.53], [0.82, 3.8, 22.01], [3.43, 5.43, 22.12], [3.48, 2.23, 22.3], [4.58, 7.63, 22.55], [1.4, 5.75, 22.59], [1.47, 1.85, 22.59], [4.94, 3.87, 22.64], [6.19, 1.48, 22.89], [6.09, 6.07, 23.06], [1.98, 7.7, 23.18], [1.63, 5.38, 24.65], [1.63, 2.23, 24.67], [4.39, 7.5, 24.79], [4.4, 4.1, 25.01], [5.7, 1.92, 25.71], [2.45, 7.71, 25.74], [5.53, 5.85, 25.9], [2.43, 3.83, 25.93], [3.72, 1.69, 26.85], [3.64, 6.04, 26.92], [6.59, 3.55, 26.82], [6.58, 0.32, 26.84], [6.01, 5.83, 28.38], [2.01, 7.5, 28.36], [2.03, 4.32, 28.42], [3.38, 1.86, 29.04], [-0.02, 7.79, 28.91], [0.05, 3.9, 28.87], [3.4, 5.92, 29.04], [4.76, 3.54, 29.21], [4.81, 0.29, 29.33], [0.7, 1.95, 29.27], [0.44, 7.3, 30.82], [0.54, 4.29, 30.86], [2.04, 1.96, 32.46], [0.63, 6.4, 33.48], [0.07, 2.13, 32.09], [6.14, 5.72, 31.97], [2.06, 4.98, 51.06], [3.21, 3.05, 50.41], [4.3, 4.95, 48.86], [2.07, 4.93, 47.35], [3.22, 3.0, 46.66], [2.07, 4.92, 44.9], [3.22, 2.99, 44.22], [4.31, 4.93, 42.71], [2.08, 4.92, 41.19], [3.23, 2.99, 40.52], [2.14, 4.9, 38.73], [3.17, 3.0, 37.95], [4.54, 5.0, 36.54], [1.97, 4.78, 34.79], [3.1, 2.78, 35.15], [2.13, 1.08, 51.06], [3.14, 6.95, 50.41], [4.38, 1.05, 48.86], [2.15, 1.03, 47.35], [3.15, 6.9, 46.66], [2.15, 1.02, 44.9], [3.15, 6.89, 44.22], [4.39, 1.03, 42.71], [2.15, 1.02, 41.19], [3.15, 6.89, 40.52], [2.19, 1.01, 38.64], [3.2, 6.86, 38.01], [4.74, 0.75, 36.51], [2.16, 0.67, 34.36], [3.4, 6.58, 34.22], [5.46, 3.03, 51.06], [6.61, 1.1, 50.41], [0.98, 3.0, 48.86], [5.47, 2.98, 47.35], [6.62, 1.05, 46.66], [5.47, 2.97, 44.9], [6.62, 1.04, 44.22], [0.99, 2.98, 42.71], [5.47, 2.97, 41.19], [6.63, 1.04, 40.52], [5.39, 2.93, 38.71], [6.63, 1.05, 38.11], [0.67, 3.21, 36.58], [5.39, 2.86, 35.3], [6.45, 1.11, 34.07], [5.38, 6.93, 51.06], [6.54, 5.0, 50.41], [0.9, 6.9, 48.86], [5.4, 6.88, 47.35], [6.55, 4.95, 46.66], [5.4, 6.87, 44.9], [6.55, 4.94, 44.22], [0.91, 6.88, 42.71], [5.4, 6.87, 41.19], [6.55, 4.94, 40.52], [5.41, 6.89, 38.78], [6.57, 4.93, 38.09], [0.98, 6.61, 36.38], [5.48, 6.85, 35.15], [6.45, 3.9, 33.42]], "largest_force_eV_per_A": 0.067}, "notes_on_the_results": {"warnings": ["Bi₄O₇'s bare levels, and so the dipole, are those of its partly filled plane, and may be far from a real surface's. So may the line-up, where the crystals hardly bond.", "The joined cell has rearranged, moving an atom of O in Bi₄O₇ by 3.0 Å and an atom of O in La₂O₃ by 1.4 Å, and another search could end elsewhere.", "The crystals have begun to react or mix, and the values include that. These atoms have lost at least half of their shortest bonds to their own crystal, and are bonded to the other: 2 O of Bi₄O₇ (from Bi to La)."]}, "run_times": ["structure search with the learned potential PET-MAD and D3 (148 atoms): 674 s on 16 vCPUs (AMD EPYC).", "r²SCAN+rVV10 potentials and edges of a bulk crystal in our DFT code, 2 runs (5 to 22 atoms): 6 to 9 s each on 16 vCPUs (AMD EPYC).", "HSE06 band edges of a bulk crystal in our DFT code (22 atoms): 31 s on 60 vCPUs (AMD EPYC).", "HSE06 band edges of a bulk crystal in our DFT code (5 atoms): 7 s on 16 vCPUs (AMD EPYC).", "r²SCAN+rVV10 relaxation of a slab in our DFT code, 5 runs (60 to 148 atoms): 64 to 1,546 s each on 16 vCPUs (AMD EPYC).", "r²SCAN+rVV10 single point of a slab in our DFT code, 5 runs (60 to 148 atoms): 41 to 242 s each on 16 vCPUs (AMD EPYC)."]}